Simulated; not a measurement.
{"formula": "Y3ScS6", "space_group": "P2_1/m", "property": "effective masses", "method": {"name": "r²SCAN without spin–orbit coupling or phonons, as the bare bands' conductivity masses, averaged over each edge's carriers at 300 K", "program": "The DFT code and BoltzTraP2 26.3.1", "known_error": "In our tests against HSE06 with spin–orbit coupling, r²SCAN's mean masses were 8% off for the electrons of 12 semiconductors and 13% off for the holes of nine, which were mostly too light."}, "notes": ["A carrier's mass is the harmonic mean over directions.", "The distance to the next band is the least at one k-point, among the states within 0.1 eV of the edge.", "The remaining notes are on the crystal's structure and ground state.", "The gap in r²SCAN is typically 20 to 30% too narrow, by our tests."], "values": {"electron_mass_mₑ": 0.9, "electron_masses_by_direction_mₑ": {"along b": 0.49, "normal to the ab plane": 1.1, "along a": 2.6}, "electron_density_of_states_mass_mₑ": 1.1, "effective_density_of_conduction_states_at_300_K_per_cm3": 3e+19, "conduction_bottom_at": "Γ", "distance_to_the_next_conduction_band_eV": 0.45, "hole_mass_mₑ": 0.76, "hole_masses_by_direction_mₑ": {"at 5° from [10−1]": 0.35, "along b": 1.6, "at 7° from [101]": 2.4}, "hole_density_of_states_mass_mₑ": 1.1, "effective_density_of_valence_states_at_300_K_per_cm3": 3.1e+19, "valence_top_at": "Γ", "distance_to_the_next_valence_band_eV": 0.34}, "structure": {"cell": {"a": 10.799, "b": 3.874, "c": 11.169, "beta": 108.26}, "sites": [["Y", "2e", 0.0471, 0.25, 0.1974], ["Y", "2e", 0.4388, 0.25, 0.3343], ["Y", "2e", 0.6845, 0.25, 0.0089], ["Sc", "2e", 0.1538, 0.25, 0.5825], ["S", "2e", 0.1107, 0.25, 0.9585], ["S", "2e", 0.3858, 0.25, 0.56], ["S", "2e", 0.4787, 0.25, 0.1131], ["S", "2e", 0.7447, 0.25, 0.7752], ["S", "2e", 0.8099, 0.25, 0.2633], ["S", "2e", 0.92, 0.25, 0.5908]], "relaxed_in": "r²SCAN", "starting_structure": "a guess, made by putting other elements into another crystal's structure, and relaxing or resizing it with learned potentials"}, "ground_state": {"method": "r²SCAN", "program": "dft", "energy_above_hull_meV_per_atom": 12, "magnetic_order": "none"}, "run_times": {"this_property": ["r²SCAN single point with band energies, 6 runs (20 atoms, 24 k-points): from 10 s (bands at 39 k-points) to 31 s (bands at 320 k-points) on 16 vCPUs (AMD EPYC), summing to 2.5 min.", "BoltzTraP2, band interpolation and Boltzmann transport (20 atoms, 4 bands, 654 irreducible k-points): 23 s on 4 vCPUs (AMD EPYC).", "Together these used 41 vCPU-minutes."]}}